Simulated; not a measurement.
{"material": "P4/mmm Sr₂Nb₅O₉(001) on F-43m CdS(100)", "family": "metals on semiconductors and insulators", "design": {"substrate": "CdS F-43m", "film": "Sr2Nb5O9", "fit": 1}, "method": "One abrupt interface between two stoichiometric slabs in vacuum, at 0 K, with the film strained to the substrate. Indices are on the axes of each space group's standard setting. Each crystal was relaxed beforehand in r²SCAN+rVV10 in VASP. The learned potential PET-MAD ranked its faces and endings, and with D3 chose the arrangement, and but for magnetic metals and some other magnets set the film's thinning and inner displacements and each slab's far face, which DFT holds as they are. r²SCAN+rVV10 in our DFT code (PAW, 480 eV, dipole correction) relaxed up to 6 Å on each side of the interface, and the same atoms of each slab alone, for up to three pairs of endings. The values are those of the pair with the highest work of separation less the cost of its two cuts, which is the potential's less what the bare slabs gain in DFT. Band edges are those of the unstrained bulk crystals in HSE06, plus any spin–orbit shift from r²SCAN in VASP, lined up by the atoms' potentials in each slab's middle, and followed to the interface along any field there.", "check_against_measurements": {"summary": "The barriers were compared with published measurements on 249 pairs, whatever face was measured and with a pair's two barriers related by its measured gap, and were 0.45 eV off for electrons and 0.53 for holes (root mean square), with the largest misses on wide gaps. Their differences between two substrates under one metal beat predicting none, though for electrons only narrowly without the gaps of over 5 eV, but those between two metals on one substrate didn't: they were 0.44 eV off against 0.38, though 70% of those measured at 0.2 eV or more had the right sign. The works were compared with those of 62 pairs, mostly from liquid drops on ceramics or glass and then raised by 28% (the median by which the solid metals' calculated surface energies exceed their liquids' measured surface tensions), and were 0.76 J/m² too high on average, most of all on nitrides, SiC and diamond, and their differences were worse than predicting none (1.04 against 0.54 J/m²). The dipole is unchecked. Where two metals' barriers were calculated to differ by 0.65 eV or more, the measured difference was typically a third of that, so a ranking of metals is the calculation's, and may not hold in real contacts. The 25 electron barriers that were calculated at 0.6 eV or less, with 1.5 eV or more for holes, were 0.5 eV too low on average. About a fifth of the library was added after this comparison: most of its magnets, ordered alloys and semimetals, every crystal of over 24 atoms, and those with Pr, Nd or a noble gas. Eleven electron barriers with those metals, seven of them Cr's, were then 0.77 eV off, or 0.43 without Cr on BN, which was 2.2 eV too low. Three more were stopped unfinished.", "properties": {"electron barrier": {"bar": "missed, with an error in a change of substrate of 0.63 eV, against a bar of 0.40 and 1.31 for predicting no change", "least_change_taken_as_resolved": "0.65 eV"}, "hole barrier": {"bar": "missed, with an error in a change of substrate of 0.80 eV, against a bar of 0.40 and 1.71 for predicting no change", "least_change_taken_as_resolved": "0.8 eV"}}, "failed": {"a barrier's change between two metals on one substrate": "an error of 0.44 eV, against a bar of 0.40 and 0.38 for predicting no change", "work of separation": "an error in a change of 1.04 J/m², against a bar of 0.45 and 0.54 for predicting no change"}}, "known_limit": "Against measurements of liquid metals on crystals with a gap, this method's works of separation did worse than predicting no change. They are those of ideal, clean faces, and can be many times the measured ones, above all on diamond, SiC and nitrides. Our DFT code often warns that a k-mesh, which is shifted off Γ, lacks the crystal's symmetry. For 107 bulk crystals with that warning, the HSE06 gaps were within 0.1 eV of VASP's. Its effect on the slabs is untested.", "warnings": ["Nothing tests how far the two crystals would react in time, or whether this interface could be grown. Other faces, endings or oxygen contents can give very different values."], "caution": "Some of these results are doubtful; see the notes after them.", "substrate": {"formula": "CdS", "space_group": "F-43m", "lattice_lengths_A": [5.862, 5.862, 5.862], "face": "(100)", "cells_in_the_ending": 2, "outer_planes_before_relaxing": "Cd, S₂ at 1.5 Å, Cd₂ at 2.9 Å", "on_the_relaxed_bare_face": "each element's outermost atom lies at a depth of 0.0 Å for Cd and 0.2 Å for S", "hse06_gap_eV": 2.11, "r2scan_rvv10_gap_without_spin_orbit_coupling_eV": 1.5, "spin_orbit_coupling_included": true, "bare_ionisation_energy_eV": 6.21, "bare_electron_affinity_eV": 4.1}, "film": {"formula": "Sr2Nb5O9", "space_group": "P4/mmm", "lattice_lengths_A": [4.14, 4.14, 12.001], "face": "(001)", "cells_in_the_ending": 1, "outer_planes_before_relaxing": "SrO, NbO₂ at 2.0 Å", "on_the_relaxed_bare_face": "each element's outermost atom lies at a depth of 0.0 Å for O, 0.3 Å for Sr and 1.9 Å for Nb", "note": "The lattice lengths are the unstrained crystal's, and the bare levels the strained film's.", "bare_work_function_eV": 1.0}, "fit": "2 cells of Sr₂Nb₅O₉(001) on 2 of CdS(100), with [1-10] along [001], in 34.4 Å² and 64 atoms; the film is strained by +0.1% and +0.1% in the plane and +0.1% along its normal", "values": {"electron_barrier_eV": -0.25, "hole_barrier_eV": 2.36, "work_of_separation_J_per_m2": 1.04, "shortest_distance_across_A": 2.3, "interface_dipole_eV": -2.85}, "standard_errors": {"electron_barrier_eV": 0.25, "hole_barrier_eV": 0.25, "interface_dipole_eV": 1.02, "shortest_distance_across_A": 0.01}, "definitions": {"electron_barrier_eV": "The substrate's conduction edge less the Fermi level.", "hole_barrier_eV": "The Fermi level less the substrate's valence edge.", "work_of_separation_J_per_m2": "The energy to part the interface into two relaxed slabs, with the film still strained.", "shortest_distance_across_A": "The shortest distance between an atom of the substrate and one of the film.", "interface_dipole_eV": "How far joining raises the film's levels against the substrate's, from where a common vacuum level puts them.", "standard_errors": "Rough allowances for tied endings, a field in a slab, charge in r²SCAN's bands or a semimetal's gap on the k-mesh. They aren't statistical, and leave out the method's own error."}, "search": ["the learned potential PET-MAD, with D3's dispersion, relaxed 32 placings of 4 pairs of endings, and has a work of separation of 1.23 J/m² for this one", "CdS(100) is made neutral by a partly filled outer plane, and ends, before relaxing and in 2 cells of its face, in Cd, S₂ at 1.5 Å, Cd₂ at 2.9 Å", "Sr₂Nb₅O₉ ends, before relaxing and in one cell of its face, in SrO, NbO₂ at 2.0 Å"], "other_endings": ["in the same DFT with Sr₂Nb₅O₉ ending in NbO₂, Nb₂O at 2.1 Å, which ranks 0.01 J/m² behind: electron barrier −0.29 eV, hole barrier 2.40 eV, dipole −0.87 eV and work of separation 1.04 J/m², with a bare work function of 2.94 eV for Sr₂Nb₅O₉ and O–Cd nearest across (its joined cell's furthest atom, of Cd, moved 1.13 Å; less sure, for charge in r²SCAN's own bands, a negative barrier and a rearranged bare slab)", "in the same DFT with CdS ending in S, Cd₂ at 1.5 Å, S₂ at 2.9 Å, which ranks 0.26 J/m² behind: electron barrier 0.15 eV, hole barrier 1.96 eV, dipole −4.86 eV and work of separation 1.08 J/m², with a bare ionisation energy of 7.82 eV for CdS and Sr–S nearest across (its joined cell's furthest atom, of O, moved 0.50 Å; less sure, for charge in r²SCAN's own bands)", "another pair of endings ties with the first, in this ranking or in the potential's alone, so its values could have come first"], "bonding": "shortest distance across 2.30 Å (O–Cd, the film's atom first); contacts within 1.17 times their covalent radii and 0.7 Å of both atoms' shortest: O–Cd 2.9 per nm² at 2.30 Å, Sr–S 5.8 per nm² at 2.96–2.97 Å", "structure": {"cell_A": [[4.145, 4.145, 0.0], [-4.145, 4.145, 0.0], [0.0, 0.0, 48.0]], "symbols": "Cd S S Cd Cd S S Cd Cd S S Cd Cd S S Cd Cd S S Cd Cd S S Cd Cd S S Cd Cd S S Cd O O Nb Nb Nb O Nb O O Sr O Nb O O O Sr O O Nb Nb Nb O Nb O O Sr O Nb O O O Sr", "substrate_atoms": 32, "positions_from_the_learned_potential_A": [[0.0, 8.28, 7.27], [1.82, 4.14, 7.47], [-1.82, 4.14, 7.47], [-2.07, 6.21, 8.96], [2.07, 6.22, 8.96], [0.0, 2.06, 10.45], [-0.0, 6.23, 10.45], [-0.0, 0.0, 11.9], [-0.0, 4.15, 11.9], [2.07, 4.15, 13.36], [-2.07, 4.15, 13.36], [-2.07, 6.22, 14.83], [-2.07, 2.07, 14.83], [-0.0, 2.07, 16.29], [-0.0, 6.22, 16.29], [-4.15, 4.15, 17.76], [0.0, 4.15, 17.76], [2.07, 4.15, 19.22], [-2.07, 4.15, 19.22], [2.07, 2.07, 20.69], [-2.07, 2.07, 20.69], [-0.0, 2.07, 22.16], [-0.0, 6.22, 22.16], [-4.15, 4.15, 23.62], [0.0, 4.15, 23.62], [2.06, 4.14, 25.09], [-2.05, 4.14, 25.15], [1.97, 2.11, 26.52], [1.96, 6.17, 26.51], [-0.06, 1.82, 28.06], [-0.06, 6.47, 28.04], [-0.47, 4.14, 28.43], [-1.23, 2.06, 40.73], [0.85, 4.13, 40.73], [2.93, 4.14, 40.61], [-1.22, 2.05, 38.67], [0.85, 4.13, 38.67], [0.85, 6.2, 38.55], [2.92, 4.13, 36.63], [-1.22, 2.06, 36.48], [0.85, 4.13, 36.48], [0.9, 6.2, 34.75], [3.04, 4.17, 34.55], [3.0, 4.12, 32.59], [-1.11, 2.07, 32.56], [0.85, 4.15, 32.86], [2.49, 4.1, 30.76], [0.97, 6.11, 30.86], [-1.23, 6.21, 40.73], [-3.3, 4.13, 40.73], [-1.22, 4.14, 40.61], [-1.22, 6.2, 38.67], [-3.3, 4.13, 38.67], [0.85, 2.06, 38.55], [-1.22, 4.13, 36.63], [-1.22, 6.2, 36.48], [-3.3, 4.13, 36.48], [0.88, 2.03, 34.74], [-1.4, 4.11, 34.53], [-1.14, 4.12, 32.62], [-1.16, 6.19, 32.64], [-3.25, 4.1, 32.39], [-0.99, 4.21, 30.64], [1.02, 2.08, 30.85]], "relaxed_positions_A": [[0.0, 8.28, 7.27], [1.82, 4.14, 7.47], [-1.82, 4.14, 7.47], [-2.07, 6.21, 8.96], [2.07, 6.22, 8.96], [0.0, 2.06, 10.45], [-0.0, 6.23, 10.45], [0.0, 0.0, 11.9], [0.0, 4.15, 11.9], [2.07, 4.15, 13.36], [-2.07, 4.15, 13.36], [-2.07, 6.22, 14.83], [-2.07, 2.07, 14.83], [0.0, 2.07, 16.29], [0.0, 6.22, 16.29], [-4.15, 4.15, 17.76], [0.0, 4.15, 17.76], [2.07, 4.15, 19.22], [-2.07, 4.15, 19.22], [2.07, 2.07, 20.69], [-2.07, 2.07, 20.69], [0.0, 2.07, 22.16], [0.0, 6.22, 22.16], [-4.15, 4.15, 23.62], [0.0, 4.15, 23.62], [2.06, 4.14, 25.07], [-2.06, 4.15, 25.1], [2.03, 2.13, 26.57], [2.03, 6.16, 26.56], [0.01, 1.85, 28.09], [0.02, 6.44, 28.09], [-0.89, 4.15, 28.45], [-1.24, 2.07, 40.8], [0.84, 4.14, 40.8], [2.92, 4.14, 40.68], [-1.23, 2.06, 38.74], [0.84, 4.14, 38.74], [0.84, 6.21, 38.62], [2.91, 4.14, 36.7], [-1.23, 2.06, 36.55], [0.84, 4.14, 36.55], [0.87, 6.21, 34.83], [3.03, 4.16, 34.62], [3.0, 4.12, 32.66], [-1.13, 2.07, 32.64], [0.84, 4.14, 32.94], [2.5, 4.11, 30.84], [0.95, 6.09, 30.88], [-1.24, 6.21, 40.8], [-3.31, 4.14, 40.8], [-1.23, 4.14, 40.68], [-1.23, 6.2, 38.74], [-3.31, 4.14, 38.74], [0.84, 2.06, 38.62], [-1.23, 4.14, 36.7], [-1.23, 6.21, 36.55], [-3.31, 4.14, 36.55], [0.87, 2.05, 34.83], [-1.39, 4.12, 34.61], [-1.14, 4.12, 32.69], [-1.17, 6.2, 32.71], [-3.27, 4.11, 32.46], [-0.97, 4.2, 30.75], [0.98, 2.12, 30.87]], "largest_force_eV_per_A": 0.035}, "notes_on_the_results": {"warnings": ["CdS's bare levels, and so the dipole, are those of its partly filled plane, and may be far from a real surface's. So may the line-up, where the crystals hardly bond.", "The Fermi level has reached r²SCAN's own conduction band, whose carriers hold it back, so the barriers are less sure. The edges are read just behind the relaxed atoms.", "A negative barrier's size isn't reliable, since the edges were corrected after the charge had settled, and the k-mesh misses the band's extremum. It means that there is little or no barrier, and that the other is about the gap.", "The joined cell has rearranged, moving an atom of Cd in CdS by 1.4 Å, and another search could end elsewhere.", "Alone, the slab of CdS has rearranged, moving an atom of Cd by 1.2 Å. Its bare levels are that slab's, and the work is measured against it."]}, "run_times": ["structure search with the learned potential PET-MAD and D3 (64 atoms): 165 s on 16 vCPUs (AMD EPYC).", "r²SCAN+rVV10 potentials and edges of a bulk crystal in our DFT code (2 atoms): 13 s on 16 vCPUs (Intel Xeon).", "HSE06 band edges of a bulk crystal in our DFT code (2 atoms): 7 s on 16 vCPUs (Intel Xeon).", "r²SCAN+rVV10 relaxation of a slab in our DFT code, 7 runs (32 to 64 atoms): 42 to 500 s each on 16 vCPUs (AMD EPYC, Intel Xeon).", "r²SCAN+rVV10 single point of a slab in our DFT code, 7 runs (32 to 64 atoms): 34 to 123 s each on 16 vCPUs (AMD EPYC)."]}